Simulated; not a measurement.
{"subject": "Diffusion of Mo in place of Ni, with one Ni vacancy, along the Σ3 (111)[1-10] symmetric tilt boundary of NiAl (CsCl type)", "series": ["Vacancies, alone or with a guest, diffusing along the Σ3 (111)[1-10] symmetric tilt boundary of NiAl (CsCl type), in which the moving element changes", "Diffusion of Mo in place of Ni, with one Ni vacancy, along grain boundaries of NiAl (CsCl type), in which the boundary changes"], "method": "Plane-wave PAW r²SCAN, at a cutoff of 480 eV, with no spin–orbit coupling, zero-point energy, tunnelling or entropy. The periodic cell has 128 sites and one defect, 8.1 Å from its images. Its size is fixed, as are the atoms at its second boundary, 13.6 Å away. The perfect crystal's cell has 128 sites, and meshes that are about as dense. The perfect crystal's lowest form was also relaxed in r²SCAN in a cell of 432 sites. That changes its lowest energy by -0.11 eV in r²SCAN, and the segregation energies count from there. PBEsol and RPBE take r²SCAN's change. The perfect crystal's barriers are still the smaller cell's. A learned potential proposed the defect's forms and the hops between them, some of several atoms at once, within about 4.5 Å of the boundary. An optimiser of ours then relaxed on r²SCAN's forces the forms that might be lowest, and the forms and saddles of the lowest routes, aiming at 0.03 eV/Å, on 6 k-points and with a Gaussian smearing of 0.25 eV. Those runs had no spin. It passed by those of the host's hops that the potential, corrected by the case's DFT results, put about 0.3 eV or more under their route's top. Hops in which atoms pass from site to site in a ring round the cell, or that take an antisite about half its width from the rest of the defect, were left out. Each relaxed hop was traced from end to end, in steps that move no atom by more than about 1 Å, so a short one may have no points but its ends and its top. No frequencies were calculated. Each energy is a single point on 35 k-points, with a search for lower electronic states, extrapolated from a smearing of 0.15 eV. There the program solves a few k-points and interpolates to the rest, and the search's trials take a coarser mesh. The other methods are such single points on r²SCAN's deciding structures, on 35 k-points, scaled to their own volume of NiAl: PBEsol (360 eV, lengths × 0.9993) and RPBE (360 eV, lengths × 1.0186). Lengths, charges and moments are r²SCAN's. A route is a chain of hops that carries Mo on without end, at least partly along the named direction, and its migration barrier is its highest point over that defect's lowest form. A guest and its vacancy or extra atom travel together, within about half the cell's width, so routes on which they part are left out. Of the host's atoms only Ni was sent from site to site, so forms and routes with antisites weren't sought, though any that turned up count. They could raise or lower the barrier. Each migration barrier counts from the lowest state in its own cell, so where the boundary binds the mover it can have a higher one than the crystal and still carry more.", "known_errors": "In random cases without a gap, a second search, twice as hard and on another potential, changed the easiest direction's value by 0.03 eV on average (2% of the mean value), and by over 0.1 eV in 4 of 32, and the other direction's by 0.02 eV on average (1% of the mean value), and by over 0.1 eV in 3 of 32. In tests, mostly of metals' grain boundaries, a new search in a cell of about twice the area changed the easiest direction's value by 0.15 eV on average (8% of the mean value), and by over 0.1 eV in 7 of 12, and the other direction's by 0.13 eV on average (6% of the mean value), and by over 0.1 eV in 3 of 11. One ordered boundary or interface at 0 K isn't a real one, which is more disordered and has many routes. ", "lab_check": "Too few measurements could be compared to pass or fail our migration barriers in conducting compounds. The mean error of r²SCAN was 1.56 eV for 3 loosely measured activation energies of guests in films of TiN (205% of their size, with all of ours too high). Such measurements disagree widely, and a film may have open gaps between its grains.", "clean_boundary": {"method": "r²SCAN", "crystal": "CsCl type", "sigma": 3, "disorientation_deg": 60.0, "energy_J_m2": 0.834, "excess_volume_A": 0.34, "roomiest_hole_radius_A": 1.94, "roomiest_hole_radius_in_the_bulk_A": 1.6, "repeat_in_coincidence_cells": 1, "found_by": "A search of 665 trials on interatomic potentials, ranked by the learned PET-MAD, varied the grains' slide, the boundary's number of atoms and its repeat, at the crystal's composition. r²SCAN relaxed the lowest candidates, and this is the lowest of those that ended soundly, or the simplest that ties with it."}, "doubts": ["At the boundary a lone Ni vacancy's lowest route passes through antisites in r²SCAN. Those weren't sought systematically beside the guest, so the guest's barrier may be too high, and its values don't compare with that vacancy's."], "in_the_perfect_crystal": [{"defect": "Mo in place of Ni, with one Ni vacancy", "searched": {"PET-MAD": {"starts": 20, "forms": 4, "paths": 10}, "r²SCAN": {"forms": 3, "paths": 2}}, "forms": [{"form": "A", "Mo": {"neighbours_A": {"Al": [2.55, 2.55, 2.55, 2.55, 2.55, 2.55, 2.56, 2.56], "Ni": [2.89, 2.89, 2.9, 2.9, 2.91, 2.92]}, "next_atom_beyond_those_A": 4.05, "Voronoi_volume_A3": 12.6, "from_the_nearest_Ni_site_A": 0.03, "Bader_charge_e": -2.72}, "emptiest_Ni_site_before_it_was_emptied": {"neighbours_A": {"Al": [2.48, 2.48, 2.48, 2.48, 2.48, 2.48, 2.48, 2.48], "Ni": [2.86, 2.86, 2.86, 2.86, 2.86, 2.86]}, "next_atom_beyond_those_A": 4.05, "Voronoi_volume_A3": 11.7}, "nearest_atom_to_that_site_now_A": 2.4, "Mo_to_that_A": 4.02, "over_the_lowest_form_eV": {"r²SCAN": 0.0}}, {"form": "B", "Mo": {"neighbours_A": {"Al": [2.54, 2.54, 2.54, 2.55, 2.55, 2.55, 2.56, 2.6], "Ni": [2.89, 2.89, 2.89, 2.91, 2.92, 2.92]}, "next_atom_beyond_those_A": 4.06, "Voronoi_volume_A3": 12.6, "from_the_nearest_Ni_site_A": 0.02, "Bader_charge_e": -2.72}, "emptiest_Ni_site_before_it_was_emptied": {"neighbours_A": {"Al": [2.48, 2.48, 2.48, 2.48, 2.48, 2.48, 2.48, 2.48], "Ni": [2.86, 2.86, 2.86, 2.86, 2.86, 2.86]}, "next_atom_beyond_those_A": 4.05, "Voronoi_volume_A3": 11.7}, "nearest_atom_to_that_site_now_A": 2.34, "Mo_to_that_A": 4.94, "over_the_lowest_form_eV": {"r²SCAN": 0.1}}, {"form": "C", "Mo": {"neighbours_A": {"Al": [2.53, 2.53, 2.54, 2.54, 2.54, 2.54, 2.54, 2.54], "Ni": [2.85, 2.89, 2.89, 2.89, 2.9]}, "next_atom_beyond_those_A": 4.05, "Voronoi_volume_A3": 12.7, "from_the_nearest_Ni_site_A": 0.05, "Bader_charge_e": -3.14}, "emptiest_Ni_site_before_it_was_emptied": {"neighbours_A": {"Al": [2.48, 2.48, 2.48, 2.48, 2.48, 2.48, 2.48, 2.48], "Ni": [2.86, 2.86, 2.86, 2.86, 2.86, 2.86]}, "next_atom_beyond_those_A": 4.05, "Voronoi_volume_A3": 11.7}, "nearest_atom_to_that_site_now_A": 2.43, "Mo_to_that_A": 2.91, "over_the_lowest_form_eV": {"r²SCAN": 0.38}}], "main_hops": [{"hop": 1, "between_forms": ["C", "C"], "atoms_that_move_A": [["Mo", 2.96]], "Mo_at_the_top": {"neighbours_A": {"Al": [2.42, 2.42, 2.42, 2.42]}, "next_atom_beyond_those_A": 3.17, "Voronoi_volume_A3": 16.4}, "top_over_its_two_ends_eV": {"r²SCAN": [2.08, 2.08]}, "top_over_the_lowest_form_eV": {"r²SCAN": 2.47}}, {"hop": 2, "between_forms": ["A", "C"], "atoms_that_move_A": [["Ni", 2.97]], "Ni_at_the_top": {"neighbours_A": {"Al": [2.21, 2.23, 2.29, 2.31]}, "next_atom_beyond_those_A": 2.99, "Voronoi_volume_A3": 15.4}, "top_over_its_two_ends_eV": {"r²SCAN": [2.76, 2.37]}, "top_over_the_lowest_form_eV": {"r²SCAN": 2.76}}], "lowest_route_in_any_direction": {"hops_in_a_repeat": 5, "repeat_A": 2.86, "highest_hop": 2, "migration_barrier_eV": {"r²SCAN": 2.76, "PBEsol": 2.61, "RPBE": 2.35}}}], "at_the_boundary": [{"defect": "Mo in place of Ni, with one Ni vacancy", "searched": {"PET-MAD": {"starts": 52, "forms": 39, "paths": 71}, "r²SCAN": {"forms": 4, "paths": 2}}, "forms": [{"form": "A", "Mo": {"height_A": 4.19, "neighbours_A": {"Al": [2.52, 2.54, 2.54, 2.54, 2.57, 2.57, 2.61, 2.65], "Ni": [2.84, 2.87, 2.87, 2.93, 2.95, 2.95]}, "next_atom_beyond_those_A": 3.8, "Voronoi_volume_A3": 12.8, "from_the_nearest_Ni_site_A": 0.1, "Bader_charge_e": -2.43}, "emptiest_Ni_site_before_it_was_emptied": {"height_A": 4.29, "neighbours_A": {"Al": [2.46, 2.46, 2.46, 2.48, 2.48, 2.48, 2.49, 2.53], "Ni": [2.88, 2.88, 2.88, 2.9, 2.9, 2.9]}, "next_atom_beyond_those_A": 3.89, "Voronoi_volume_A3": 11.8}, "nearest_atom_to_that_site_now_A": 2.34, "Mo_to_that_A": 4.05, "over_the_lowest_form_eV": {"r²SCAN": 0.0}}, {"form": "B", "Mo": {"height_A": 2.55, "neighbours_A": {"Al": [2.54, 2.54, 2.55, 2.56, 2.59, 2.59, 2.59, 2.63], "Ni": [2.67, 2.76, 2.76, 2.91, 2.91]}, "next_atom_beyond_those_A": 3.94, "Voronoi_volume_A3": 12.7, "from_the_nearest_Ni_site_A": 0.11, "Bader_charge_e": -2.52}, "emptiest_Ni_site_before_it_was_emptied": {"height_A": 4.29, "neighbours_A": {"Al": [2.46, 2.46, 2.46, 2.48, 2.48, 2.48, 2.49, 2.53], "Ni": [2.88, 2.88, 2.88, 2.9, 2.9, 2.9]}, "next_atom_beyond_those_A": 3.89, "Voronoi_volume_A3": 11.8}, "nearest_atom_to_that_site_now_A": 2.39, "Mo_to_that_A": 3.0, "over_the_lowest_form_eV": {"r²SCAN": 0.55}}, {"form": "C", "Mo": {"height_A": 4.17, "neighbours_A": {"Al": [2.52, 2.52, 2.52, 2.55, 2.55, 2.56, 2.62, 2.65], "Ni": [2.86, 2.86, 2.94, 2.96, 2.96]}, "next_atom_beyond_those_A": 3.82, "Voronoi_volume_A3": 13.1, "from_the_nearest_Ni_site_A": 0.12, "Bader_charge_e": -2.61}, "emptiest_Ni_site_before_it_was_emptied": {"height_A": 2.58, "neighbours_A": {"Al": [2.48, 2.48, 2.48, 2.52, 2.52, 2.52, 2.53, 2.58], "Ni": [2.72, 2.72, 2.72, 2.9, 2.9, 2.9]}, "next_atom_beyond_those_A": 4.05, "Voronoi_volume_A3": 11.9}, "nearest_atom_to_that_site_now_A": 2.41, "Mo_to_that_A": 2.83, "over_the_lowest_form_eV": {"r²SCAN": 1.01}}], "main_hops": [{"hop": 1, "between_forms": ["C", "B"], "atoms_that_move_A": [["Mo", 2.94]], "Mo_at_the_top": {"height_A": 3.27, "neighbours_A": {"Al": [2.44, 2.44, 2.47, 2.54]}, "next_atom_beyond_those_A": 2.88, "Voronoi_volume_A3": 16.8, "moment_muB": 0.54}, "top_over_its_two_ends_eV": {"r²SCAN": [1.84, 2.3]}, "top_over_the_lowest_form_eV": {"r²SCAN": 2.85}}], "lowest_route_along_[1-10]": {"hops_in_a_repeat": 8, "repeat_A": {"[1-10]": 2.02, "[11-2]": 3.51}, "highest_hop": 1, "migration_barrier_eV": {"r²SCAN": 2.85, "PBEsol": 2.82, "RPBE": 2.67}}, "lowest_route_along_[11-2]": {"hops_in_a_repeat": 8, "repeat_A": {"[1-10]": 2.02, "[11-2]": 3.51}, "highest_hop": 1, "migration_barrier_eV": {"r²SCAN": 2.85, "PBEsol": 2.82, "RPBE": 2.67}}}], "result": {"in the perfect crystal": {"migration_barrier_eV": {"r²SCAN": 2.76, "PBEsol": 2.61, "RPBE": 2.35}}, "along [1-10]": {"migration_barrier_eV": {"r²SCAN": 2.85, "PBEsol": 2.82, "RPBE": 2.67}}, "along [11-2]": {"migration_barrier_eV": {"r²SCAN": 2.85, "PBEsol": 2.82, "RPBE": 2.67}}, "segregation_energy_eV_negative_if_bound": {"r²SCAN": -0.6, "PBEsol": -0.57, "RPBE": -0.5}, "easiest_top_over_the_lowest_state_in_the_perfect_crystal_eV": {"r²SCAN": 2.26, "PBEsol": 2.25, "RPBE": 2.17}, "easiest_direction_less_the_perfect_crystal_eV": {"r²SCAN": 0.1, "PBEsol": 0.21, "RPBE": 0.32}, "agreement": "The methods agree on the sign. In r²SCAN, PBEsol and RPBE the migration barrier is higher along the boundary. They span 0.22 eV, or 69% of the largest.", "with_the_segregation_energy_counted": {"about": "That difference plus the segregation energy is the change in the activation energy of the flux that this defect carries, while it's dilute and in equilibrium with the perfect crystal. A strongly bound one soon fills its sites, and then gains less. Another defect may carry more.", "easiest_direction_less_the_perfect_crystal_eV": {"r²SCAN": -0.5, "PBEsol": -0.36, "RPBE": -0.18}, "agreement": "The methods agree on the sign. In r²SCAN, PBEsol and RPBE that flux has a lower activation energy along the boundary. They span 0.32 eV, or 64% of the largest."}, "log10_rates": {"about": "The common logarithm of (kT/h) exp(−E/kT), per second, with that migration barrier as E. The prefactor is assumed, and entropies and correlation are left out, so it may be off by a few powers of ten. It's for a defect that is already there.", "at_100_C": {"easiest direction": {"r²SCAN": -25.6, "PBEsol": -25.2, "RPBE": -23.2, "spread": 2.4}, "perfect crystal": {"r²SCAN": -24.4, "PBEsol": -22.4, "RPBE": -18.8, "spread": 5.6}}, "at_400_C": {"easiest direction": {"r²SCAN": -8.2, "PBEsol": -8.0, "RPBE": -6.8, "spread": 1.4}, "perfect crystal": {"r²SCAN": -7.5, "PBEsol": -6.4, "RPBE": -4.4, "spread": 3.1}}}}, "structures": {"of": "Mo in place of Ni, with one Ni vacancy, at the boundary, relaxed in r²SCAN", "cell_A": [[8.0999, 0.0, 0.0], [4.05, 7.0148, 0.0], [0.0, 0.0, 27.1272]], "boundary_at_z_A": 13.56, "symbols": "Al Al Al Al Al Al Al Al Al Al Al Al Ni Ni Ni Ni Ni Ni Ni Ni Al Al Al Al Al Al Al Al Al Al Al Al Al Al Al Al Al Al Al Al Al Al Al Al Al Al Al Al Al Al Al Al Al Al Al Al Al Al Al Al Al Al Al Al Al Al Al Al Al Al Al Al Ni Ni Ni Ni Ni Ni Ni Ni Ni Ni Ni Ni Ni Ni Ni Ni Ni Ni Ni Ni Ni Ni Ni Ni Ni Ni Ni Ni Ni Ni Ni Ni Ni Ni Ni Ni Ni Ni Ni Ni Ni Ni Ni Ni Ni Ni Ni Ni Ni Ni Ni Ni Ni Ni Mo", "lowest_form_A": [[1.01, 0.58, 0.0], [3.04, 1.75, 1.76], [3.04, 1.75, 25.37], [3.04, 4.09, 0.0], [5.06, 5.26, 1.76], [5.06, 5.26, 25.37], [5.06, 0.58, 0.0], [7.09, 1.75, 1.76], [7.09, 1.75, 25.37], [7.09, 4.09, 0.0], [9.11, 5.26, 1.76], [9.11, 5.26, 25.37], [5.06, 2.92, 1.18], [5.06, 2.92, 25.95], [7.09, 6.43, 1.18], [7.09, 6.43, 25.95], [9.11, 2.92, 1.18], [9.11, 2.92, 25.95], [11.14, 6.43, 1.18], [11.14, 6.43, 25.95], [5.05, 2.92, 3.52], [1.0, 0.58, 5.11], [3.04, 1.75, 6.76], [5.1, 2.98, 8.45], [0.95, 0.46, 10.03], [3.06, 1.75, 12.02], [5.11, 2.94, 13.59], [3.05, 1.76, 15.34], [1.02, 0.58, 17.08], [5.07, 2.92, 18.68], [3.04, 1.75, 20.35], [1.02, 0.58, 22.02], [5.07, 2.92, 23.6], [7.09, 6.44, 3.52], [3.04, 4.11, 5.11], [5.06, 5.27, 6.81], [7.05, 6.38, 8.45], [3.12, 4.21, 10.03], [5.08, 5.25, 11.78], [7.1, 6.39, 13.59], [5.08, 5.26, 15.33], [3.05, 4.09, 17.08], [7.1, 6.43, 18.68], [5.07, 5.26, 20.35], [3.04, 4.09, 22.02], [7.09, 6.43, 23.6], [9.12, 2.92, 3.52], [5.07, 0.58, 5.12], [7.08, 1.75, 6.76], [9.09, 2.94, 8.45], [5.13, 0.55, 10.07], [7.11, 1.76, 11.82], [9.09, 2.94, 13.57], [7.1, 1.75, 15.34], [5.07, 0.58, 17.1], [9.12, 2.92, 18.68], [7.09, 1.75, 20.35], [5.07, 0.58, 22.02], [9.12, 2.92, 23.6], [11.14, 6.43, 3.54], [7.09, 4.1, 5.1], [9.11, 5.28, 6.76], [11.15, 6.42, 8.45], [7.06, 4.11, 10.05], [9.12, 5.24, 11.82], [11.15, 6.43, 13.57], [9.13, 5.26, 15.35], [7.1, 4.09, 17.1], [11.14, 6.43, 18.68], [9.12, 5.26, 20.35], [7.09, 4.09, 22.02], [11.14, 6.43, 23.6], [1.01, 0.58, 2.58], [3.04, 1.76, 4.31], [5.07, 2.95, 5.96], [1.0, 0.61, 7.57], [5.08, 2.9, 11.02], [1.02, 0.56, 12.36], [1.03, 0.59, 14.73], [5.07, 2.92, 16.16], [3.04, 1.76, 17.86], [1.02, 0.58, 19.54], [5.07, 2.92, 21.15], [3.04, 1.75, 22.84], [1.01, 0.58, 24.54], [3.04, 4.1, 2.58], [5.07, 5.26, 4.27], [7.07, 6.42, 5.96], [3.02, 4.09, 7.57], [7.13, 6.43, 11.02], [3.07, 4.1, 12.37], [3.05, 4.09, 14.73], [7.1, 6.43, 16.16], [5.07, 5.26, 17.86], [3.04, 4.09, 19.54], [7.09, 6.43, 21.15], [5.07, 5.26, 22.84], [3.04, 4.09, 24.54], [5.07, 0.58, 2.58], [7.09, 1.77, 4.26], [9.1, 2.94, 5.97], [5.06, 0.59, 7.6], [7.09, 1.76, 9.27], [9.12, 2.92, 11.0], [5.1, 0.57, 12.41], [5.07, 0.59, 14.76], [9.12, 2.92, 16.15], [7.1, 1.75, 17.87], [5.07, 0.58, 19.55], [9.12, 2.92, 21.15], [7.09, 1.75, 22.84], [5.06, 0.58, 24.55], [7.09, 4.09, 2.58], [9.1, 5.26, 4.26], [11.15, 6.43, 6.04], [7.11, 4.08, 7.59], [9.11, 5.25, 9.27], [11.12, 6.44, 11.01], [7.09, 4.1, 12.37], [7.1, 4.09, 14.76], [11.15, 6.43, 16.14], [9.12, 5.26, 17.87], [7.09, 4.09, 19.55], [11.14, 6.43, 21.16], [9.12, 5.26, 22.84], [7.09, 4.09, 24.54], [3.04, 1.76, 9.37]], "top_of_the_easiest_route_A": [[1.01, 0.58, 0.0], [3.04, 1.75, 1.76], [3.04, 1.75, 25.37], [3.04, 4.09, 0.0], [5.06, 5.26, 1.76], [5.06, 5.26, 25.37], [5.06, 0.58, 0.0], [7.09, 1.75, 1.76], [7.09, 1.75, 25.37], [7.09, 4.09, 0.0], [9.11, 5.26, 1.76], [9.11, 5.26, 25.37], [5.06, 2.92, 1.18], [5.06, 2.92, 25.95], [7.09, 6.43, 1.18], [7.09, 6.43, 25.95], [9.11, 2.92, 1.18], [9.11, 2.92, 25.95], [11.14, 6.43, 1.18], [11.14, 6.43, 25.95], [5.08, 2.93, 3.5], [1.05, 0.6, 5.11], [3.08, 1.78, 6.85], [5.22, 3.01, 8.22], [1.1, 0.63, 10.08], [2.84, 1.64, 12.41], [5.02, 2.9, 13.55], [2.98, 1.72, 15.39], [0.95, 0.55, 17.11], [5.01, 2.89, 18.7], [3.0, 1.73, 20.37], [0.98, 0.57, 22.02], [5.04, 2.91, 23.61], [7.11, 6.45, 3.53], [3.07, 4.11, 5.12], [5.11, 5.29, 6.73], [7.06, 6.55, 8.51], [2.79, 4.41, 10.05], [5.02, 5.09, 11.73], [7.01, 6.28, 13.64], [4.97, 5.23, 15.36], [2.97, 4.06, 17.1], [7.04, 6.4, 18.7], [5.02, 5.24, 20.36], [3.01, 4.08, 22.02], [7.07, 6.42, 23.61], [9.14, 2.94, 3.53], [5.1, 0.61, 5.12], [7.13, 1.78, 6.73], [9.2, 2.84, 8.51], [5.22, 0.21, 10.05], [6.92, 1.8, 11.73], [8.94, 2.93, 13.64], [7.01, 1.69, 15.36], [5.0, 0.54, 17.1], [9.06, 2.89, 18.7], [7.05, 1.73, 20.36], [5.03, 0.57, 22.02], [9.1, 2.91, 23.61], [11.17, 6.45, 3.52], [7.14, 4.12, 5.09], [9.17, 5.29, 6.7], [11.16, 6.44, 8.39], [7.02, 4.05, 10.04], [9.07, 5.24, 11.87], [11.04, 6.38, 13.6], [9.04, 5.22, 15.36], [7.03, 4.06, 17.12], [11.08, 6.4, 18.69], [9.07, 5.24, 20.36], [7.06, 4.08, 22.03], [11.12, 6.42, 23.61], [1.02, 0.59, 2.58], [3.07, 1.77, 4.31], [5.11, 2.95, 5.89], [0.98, 0.57, 7.58], [0.84, 0.49, 12.43], [0.98, 0.57, 14.76], [5.0, 2.89, 16.18], [2.99, 1.72, 17.89], [0.97, 0.56, 19.56], [5.03, 2.9, 21.16], [3.01, 1.74, 22.85], [1.01, 0.58, 24.55], [3.04, 4.1, 2.58], [5.1, 5.27, 4.26], [7.13, 6.49, 6.01], [3.08, 4.1, 7.64], [5.02, 5.27, 9.24], [7.05, 6.43, 11.06], [2.97, 4.02, 12.38], [2.96, 4.03, 14.75], [7.01, 6.38, 16.18], [5.0, 5.23, 17.88], [3.0, 4.07, 19.55], [7.05, 6.41, 21.16], [5.04, 5.25, 22.85], [3.03, 4.09, 24.55], [5.07, 0.58, 2.58], [7.12, 1.78, 4.26], [9.18, 2.93, 6.01], [5.09, 0.62, 7.64], [7.07, 1.71, 9.24], [9.09, 2.9, 11.06], [4.97, 0.56, 12.38], [4.97, 0.54, 14.75], [9.03, 2.88, 16.18], [7.03, 1.72, 17.88], [5.02, 0.56, 19.55], [9.07, 2.9, 21.16], [7.06, 1.74, 22.85], [5.06, 0.58, 24.55], [7.1, 4.1, 2.58], [9.16, 5.29, 4.26], [11.18, 6.46, 5.96], [7.17, 4.14, 7.53], [8.95, 5.17, 9.04], [11.22, 6.47, 11.12], [7.08, 4.08, 12.4], [6.98, 4.03, 14.78], [11.06, 6.39, 16.16], [9.05, 5.22, 17.88], [7.04, 4.07, 19.57], [11.1, 6.41, 21.16], [9.09, 5.25, 22.85], [7.08, 4.09, 24.55], [4.06, 2.34, 10.29]]}, "run_times": ["search for forms and paths on the learned potential PET-MAD (127 atoms): 433 s on 16 vCPUs (Intel Xeon).", "force constants on the learned potential PET-MAD, from which DFT's optimiser starts, 4 runs (127 atoms): 33 to 59 s each on 8 vCPUs (Intel Xeon).", "r²SCAN relaxations of forms, paths and saddles in the DFT code, 4 runs (127 atoms): 18 to 30 s each on one H100.", "search for forms and paths on the learned potential PET-MAD, 8 runs (127 atoms): 2 to 443 s each on 8 vCPUs (AMD EPYC, Intel Xeon).", "r²SCAN single point, with a search for lower electronic states, in the DFT code, 12 runs (127 to 432 atoms): 34 to 166 s each on one H100.", "PBEsol stresses of the perfect crystal, for its lattice, in the DFT code (2 atoms): 5 s on 16 vCPUs (AMD EPYC).", "PBEsol single point, with a search for lower electronic states, in the DFT code, 4 runs (127 atoms): 18 to 21 s each on one H100.", "RPBE stresses of the perfect crystal, for its lattice, in the DFT code (2 atoms): 7 s on 16 vCPUs (AMD EPYC).", "RPBE single point, with a search for lower electronic states, in the DFT code, 5 runs (127 to 128 atoms): 18 to 24 s each on one H100.", "r²SCAN single point, with a search for lower electronic states, in the DFT code, 2 runs (128 atoms): 32 to 71 s each on one H200.", "PBEsol single point, with a search for lower electronic states, in the DFT code, 2 runs (128 atoms): 18 to 24 s each on one H200.", "RPBE single point, with a search for lower electronic states, in the DFT code (128 atoms): 21 s on one H200.", "r²SCAN relaxations of forms, paths and saddles in the DFT code, 5 runs (127 atoms): 279 to 945 s each on 8 vCPUs (AMD EPYC, AMD EPYC 9755).", "r²SCAN relaxation (127 atoms): 299 s on 8 vCPUs (Intel Xeon).", "r²SCAN relaxation (431 atoms): 15 s on one H100."]}